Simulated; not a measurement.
{"material": "P6₃/mmc MoS₂(0001) on Pbam Bi₂Al₄O₉(010)", "family": "junctions of semiconductors and insulators", "design": {"substrate": "Bi2Al4O9", "film": "MoS2", "fit": 1}, "method": "One abrupt interface between two stoichiometric slabs in vacuum, at 0 K, with the film strained to the substrate. Indices are on the axes of each space group's standard setting. Each crystal was relaxed beforehand in r²SCAN+rVV10 in VASP. The learned potential PET-MAD ranked its faces and endings, and with D3 chose the arrangement, and but for magnetic metals and some other magnets set the film's thinning and inner displacements and each slab's far face, which DFT holds as they are. r²SCAN+rVV10 in our DFT code (PAW, 480 eV, dipole correction) relaxed up to 6 Å on each side of the interface, and the same atoms of each slab alone, for up to three pairs of endings. The values are those of the pair with the highest work of separation less the cost of its two cuts, which is the potential's less what the bare slabs gain in DFT. Band edges are those of the unstrained bulk crystals in HSE06, plus any spin–orbit shift from r²SCAN in VASP, lined up by the atoms' potentials in each slab's middle, and followed to the interface along any field there.", "check_against_measurements": {"summary": "The valence offsets were compared with published measurements on 103 pairs, whatever face was measured, and the conduction offsets on 40, many of them derived from measured gaps. They were 0.91 and 0.93 eV off (root mean square). Half of the valence offsets were within 0.38 eV, but 19 missed by over 1 eV, and the worst by 3.9 eV. Sorted afterwards, those with a face that is said to be made neutral by a partly filled plane, or with a warning of a field, did no better than predicting no change, and those with a gap of over 6 eV were about 1.2 eV off. The work and the dipole are unchecked. About a fifth of the library was added after this comparison: most of its magnets, ordered alloys and semimetals, every crystal of over 24 atoms, and those with Pr, Nd or a noble gas.", "properties": {"valence offset": {"bar": "missed, with a mean error in a change of 0.92 eV, against a bar of 0.35 and 1.76 for predicting no change", "least_change_taken_as_resolved": "0.95 eV"}, "conduction offset": {"bar": "missed, with a mean error in a change of 0.70 eV, against a bar of 0.35 and 1.42 for predicting no change", "least_change_taken_as_resolved": "0.95 eV"}}}, "warnings": ["Only those faces of Bi₂Al₄O₉ that have small cells were tried, so it may have one of lower energy.", "Nothing tests how far the two crystals would react in time, or whether this interface could be grown. Other faces, endings or oxygen contents can give very different values."], "substrate": {"formula": "Bi2Al4O9", "space_group": "Pbam", "lattice_lengths_A": [7.695, 8.102, 5.677], "face": "(010)", "cells_in_the_ending": 1, "outer_planes_before_relaxing": "Bi, O₂ at 0.3 Å, Al at 1.4 Å, O₂ at 2.1 Å", "on_the_relaxed_bare_face": "each element's outermost atom lies at a depth of 0.0 Å for Bi, 0.3 Å for O and 1.5 Å for Al", "hse06_gap_eV": 3.86, "r2scan_rvv10_gap_without_spin_orbit_coupling_eV": 3.17, "spin_orbit_coupling_included": true, "bare_ionisation_energy_eV": 6.43, "bare_electron_affinity_eV": 2.57}, "film": {"formula": "MoS2", "space_group": "P6_3/mmc", "lattice_lengths_A": [3.175, 3.175, 12.402], "face": "(0001)", "cells_in_the_ending": 1, "outer_planes_before_relaxing": "S, Mo at 1.6 Å", "on_the_relaxed_bare_face": "each element's outermost atom lies at a depth of 0.0 Å for S and 1.6 Å for Mo", "note": "The lattice lengths are the unstrained crystal's, and the bare levels the strained film's.", "hse06_gap_eV": 1.45, "r2scan_rvv10_gap_without_spin_orbit_coupling_eV": 1.01, "spin_orbit_coupling_included": true, "bare_ionisation_energy_eV": 5.73, "bare_electron_affinity_eV": 4.28}, "fit": "10 cells of MoS₂(0001) on 2 of Bi₂Al₄O₉(010), with [1-100] along [001], in 87.4 Å² and 270 atoms; the film is strained by +3.2% and −3.0% in the plane and +0.5% along its normal", "values": {"valence_offset_eV": 0.76, "conduction_offset_eV": -1.65, "work_of_separation_J_per_m2": 0.18, "shortest_distance_across_A": 3.46, "interface_dipole_eV": 0.06, "alignment": "straddling (type I), with the lower conduction edge in MoS₂ and the higher valence edge in MoS₂"}, "standard_errors": {}, "definitions": {"valence_offset_eV": "The film's valence edge less the substrate's.", "conduction_offset_eV": "The film's conduction edge less the substrate's.", "work_of_separation_J_per_m2": "The energy to part the interface into two relaxed slabs, with the film still strained.", "shortest_distance_across_A": "The shortest distance between an atom of the substrate and one of the film.", "interface_dipole_eV": "How far joining raises the film's levels against the substrate's, from where a common vacuum level puts them."}, "search": ["the learned potential PET-MAD, with D3's dispersion, relaxed 32 placings, and has a work of separation of 0.18 J/m² for this one", "Bi₂Al₄O₉ ends, before relaxing and in one cell of its face, in Bi, O₂ at 0.3 Å, Al at 1.4 Å, O₂ at 2.1 Å", "MoS₂ ends, before relaxing and in one cell of its face, in S, Mo at 1.6 Å"], "other_endings": [], "bonding": "shortest distance across 3.46 Å (S–Bi, the film's atom first); contacts within 1.17 times their covalent radii and 0.7 Å of both atoms' shortest: none", "structure": {"cell_A": [[5.677, 0.0, 0.0], [0.0, 15.391, 0.0], [0.0, 0.0, 60.48]], "symbols": "Bi O O Al O O Al Al O O O Al Bi O O O O Bi Al O O Al Al O O O Al Bi O O O O Bi Al O O Al Al O O O Al Bi O O O O Bi Al O O Al Al O O O Al Bi O O O O Bi Al O O Al Al O O O Al O O Bi Bi O O Al O O Al Al O O O Al Bi O O O O Bi Al O O Al Al O O O Al Bi O O O O Bi Al O O Al Al O O O Al Bi O O O O Bi Al O O Al Al O O O Al Bi O O O O Bi Al O O Al Al O O O Al O O Bi S Mo S S Mo S S Mo S S Mo S S Mo S S Mo S S Mo S S Mo S S Mo S S Mo S S Mo S S Mo S S Mo S S Mo S S Mo S S Mo S S Mo S S Mo S S Mo S S Mo S S Mo S S Mo S S Mo S S Mo S S Mo S S Mo S S Mo S S Mo S S Mo S S Mo S S Mo S S Mo S S Mo S S Mo S S Mo S S Mo S S Mo S S Mo S S Mo S S Mo S", "substrate_atoms": 150, "positions_from_the_learned_potential_A": [[5.57, 1.95, 7.12], [1.67, 2.85, 7.37], [4.44, 3.17, 8.3], [2.82, 2.62, 8.65], [2.89, 0.83, 8.94], [0.07, 0.73, 8.88], [4.26, 15.33, 9.82], [1.49, 15.32, 9.81], [2.35, 3.44, 10.12], [0.03, 6.53, 10.27], [2.86, 6.43, 10.18], [2.77, 4.88, 11.02], [0.13, 2.69, 11.01], [1.45, 0.92, 11.36], [4.27, 0.93, 11.35], [4.23, 4.78, 12.05], [1.39, 4.86, 12.14], [5.62, 6.42, 12.41], [2.87, 1.15, 12.44], [2.83, 2.78, 13.06], [0.0, 2.75, 13.2], [1.48, 3.85, 13.75], [4.2, 3.85, 13.75], [2.84, 0.0, 13.75], [0.0, 4.95, 14.31], [2.84, 4.91, 14.46], [2.84, 6.55, 15.07], [0.0, 1.28, 15.09], [1.42, 2.87, 15.42], [4.26, 2.87, 15.42], [4.26, 6.72, 16.13], [1.42, 6.72, 16.13], [0.0, 5.13, 16.47], [2.84, 2.7, 16.49], [2.84, 1.06, 17.1], [0.0, 1.1, 17.25], [4.2, 0.0, 17.8], [1.48, 0.0, 17.8], [2.84, 3.85, 17.8], [0.0, 6.59, 18.36], [2.84, 6.64, 18.51], [2.84, 4.99, 19.12], [0.0, 2.56, 19.14], [1.42, 0.97, 19.47], [4.26, 0.97, 19.47], [4.26, 4.82, 20.18], [1.42, 4.82, 20.18], [0.0, 6.41, 20.52], [2.84, 1.14, 20.54], [2.84, 2.79, 21.15], [0.0, 2.75, 21.3], [1.48, 3.85, 21.85], [4.2, 3.85, 21.85], [2.84, 0.0, 21.85], [0.02, 4.94, 22.44], [2.84, 4.91, 22.54], [2.89, 6.54, 23.17], [5.6, 1.28, 23.21], [1.38, 2.83, 23.47], [4.21, 2.91, 23.55], [4.3, 6.77, 24.23], [1.48, 6.77, 24.26], [0.15, 5.01, 24.63], [2.75, 2.81, 24.59], [2.79, 1.26, 25.43], [5.63, 1.16, 25.35], [4.16, 0.07, 25.81], [1.39, 0.04, 25.78], [2.36, 4.25, 25.48], [0.11, 6.92, 26.69], [2.92, 6.86, 26.67], [2.84, 5.07, 26.96], [4.46, 4.5, 27.3], [1.69, 4.81, 28.24], [5.59, 5.74, 28.48], [5.57, 9.65, 7.12], [1.67, 10.55, 7.37], [4.44, 10.87, 8.3], [2.82, 10.31, 8.65], [2.89, 8.52, 8.94], [0.07, 8.43, 8.88], [4.26, 7.64, 9.82], [1.49, 7.62, 9.81], [2.35, 11.14, 10.12], [0.03, 14.23, 10.27], [2.86, 14.13, 10.18], [2.77, 12.57, 11.02], [0.13, 10.38, 11.01], [1.45, 8.62, 11.36], [4.27, 8.63, 11.35], [4.23, 12.48, 12.05], [1.39, 12.55, 12.14], [5.62, 14.11, 12.41], [2.87, 8.85, 12.44], [2.83, 10.48, 13.06], [0.0, 10.44, 13.2], [1.48, 11.54, 13.75], [4.2, 11.54, 13.75], [2.84, 7.7, 13.75], [0.0, 12.64, 14.31], [2.84, 12.6, 14.46], [2.84, 14.25, 15.07], [0.0, 8.98, 15.09], [1.42, 10.57, 15.42], [4.26, 10.57, 15.42], [4.26, 14.42, 16.13], [1.42, 14.42, 16.13], [0.0, 12.83, 16.47], [2.84, 10.4, 16.49], [2.84, 8.75, 17.1], [0.0, 8.8, 17.25], [4.2, 7.7, 17.8], [1.48, 7.7, 17.8], [2.84, 11.54, 17.8], [0.0, 14.29, 18.36], [2.84, 14.33, 18.51], [2.84, 12.69, 19.12], [0.0, 10.26, 19.14], [1.42, 8.67, 19.47], [4.26, 8.67, 19.47], [4.26, 12.52, 20.18], [1.42, 12.52, 20.18], [0.0, 14.11, 20.52], [2.84, 8.84, 20.54], [2.84, 10.49, 21.15], [0.0, 10.44, 21.3], [1.48, 11.54, 21.85], [4.2, 11.54, 21.85], [2.84, 7.7, 21.85], [5.66, 12.64, 22.44], [2.84, 12.61, 22.54], [2.79, 14.24, 23.17], [0.08, 8.97, 23.21], [1.47, 10.6, 23.55], [4.31, 10.52, 23.46], [4.2, 14.46, 24.26], [1.39, 14.47, 24.24], [5.54, 12.7, 24.63], [2.93, 10.5, 24.58], [2.9, 8.95, 25.43], [0.06, 8.86, 25.35], [4.3, 7.74, 25.78], [1.53, 7.77, 25.81], [3.34, 11.95, 25.48], [5.58, 14.62, 26.69], [2.76, 14.55, 26.67], [2.85, 12.76, 26.96], [4.01, 12.51, 28.23], [1.23, 12.19, 27.27], [0.11, 13.42, 28.47], [3.61, 6.23, 53.36], [4.57, 4.69, 51.8], [3.61, 6.23, 50.25], [4.57, 4.69, 47.19], [3.61, 6.23, 45.63], [4.57, 4.69, 44.08], [3.61, 6.23, 40.96], [4.57, 4.69, 39.4], [3.61, 6.23, 37.85], [4.52, 4.69, 34.79], [3.56, 6.23, 33.24], [4.51, 4.68, 31.69], [3.61, 9.31, 53.36], [4.57, 7.77, 51.8], [3.61, 9.31, 50.25], [4.57, 7.77, 47.19], [3.61, 9.31, 45.63], [4.57, 7.77, 44.08], [3.61, 9.31, 40.96], [4.57, 7.77, 39.4], [3.61, 9.31, 37.85], [4.52, 7.77, 34.79], [3.55, 9.3, 33.24], [4.52, 7.77, 31.68], [0.77, 7.77, 53.36], [1.73, 6.23, 51.8], [0.77, 7.77, 50.25], [1.73, 6.23, 47.19], [0.77, 7.77, 45.63], [1.73, 6.23, 44.08], [0.77, 7.77, 40.96], [1.73, 6.23, 39.4], [0.77, 7.77, 37.85], [1.68, 6.23, 34.79], [0.72, 7.77, 33.24], [1.68, 6.23, 31.69], [3.61, 12.39, 53.36], [4.57, 10.85, 51.8], [3.61, 12.39, 50.25], [4.57, 10.85, 47.19], [3.61, 12.39, 45.63], [4.57, 10.85, 44.08], [3.61, 12.38, 40.96], [4.57, 10.85, 39.4], [3.61, 12.38, 37.85], [4.52, 10.84, 34.8], [3.55, 12.38, 33.25], [4.52, 10.84, 31.68], [0.77, 10.85, 53.36], [1.73, 9.31, 51.8], [0.77, 10.85, 50.25], [1.73, 9.31, 47.19], [0.77, 10.85, 45.63], [1.73, 9.31, 44.08], [0.77, 10.84, 40.96], [1.73, 9.31, 39.4], [0.77, 10.84, 37.85], [1.68, 9.3, 34.79], [0.72, 10.84, 33.24], [1.68, 9.31, 31.68], [3.61, 0.07, 53.36], [4.57, 13.92, 51.8], [3.61, 0.07, 50.25], [4.57, 13.93, 47.19], [3.61, 0.08, 45.63], [4.57, 13.93, 44.08], [3.61, 0.07, 40.96], [4.57, 13.92, 39.4], [3.61, 0.07, 37.85], [4.51, 13.93, 34.8], [3.55, 0.08, 33.25], [4.51, 13.93, 31.71], [0.77, 13.92, 53.36], [1.73, 12.38, 51.8], [0.77, 13.92, 50.25], [1.73, 12.39, 47.19], [0.77, 13.93, 45.63], [1.73, 12.39, 44.08], [0.77, 13.92, 40.96], [1.73, 12.38, 39.4], [0.77, 13.92, 37.85], [1.68, 12.38, 34.8], [0.72, 13.92, 33.25], [1.68, 12.38, 31.7], [3.61, 3.15, 53.36], [4.57, 1.61, 51.8], [3.61, 3.15, 50.25], [4.57, 1.61, 47.19], [3.61, 3.15, 45.63], [4.57, 1.62, 44.08], [3.61, 3.15, 40.96], [4.57, 1.61, 39.4], [3.61, 3.15, 37.85], [4.51, 1.62, 34.8], [3.55, 3.14, 33.24], [4.51, 1.61, 31.68], [0.77, 1.61, 53.36], [1.73, 0.07, 51.8], [0.77, 1.61, 50.25], [1.73, 0.08, 47.19], [0.77, 1.61, 45.63], [1.73, 0.08, 44.08], [0.77, 1.61, 40.96], [1.73, 0.07, 39.4], [0.77, 1.61, 37.85], [1.68, 0.07, 34.8], [0.71, 1.61, 33.24], [1.68, 0.07, 31.69], [0.77, 4.69, 53.36], [1.73, 3.15, 51.8], [0.77, 4.69, 50.25], [1.73, 3.15, 47.19], [0.77, 4.69, 45.63], [1.73, 3.15, 44.08], [0.77, 4.69, 40.96], [1.73, 3.15, 39.4], [0.77, 4.69, 37.85], [1.68, 3.15, 34.8], [0.72, 4.68, 33.24], [1.67, 3.14, 31.68]], "relaxed_positions_A": [[5.57, 1.95, 7.12], [1.67, 2.85, 7.37], [4.44, 3.17, 8.3], [2.82, 2.62, 8.65], [2.89, 0.83, 8.94], [0.07, 0.73, 8.88], [4.26, 15.33, 9.82], [1.49, 15.32, 9.81], [2.35, 3.44, 10.12], [0.03, 6.53, 10.27], [2.86, 6.43, 10.18], [2.77, 4.88, 11.02], [0.13, 2.69, 11.01], [1.45, 0.92, 11.36], [4.27, 0.93, 11.35], [4.23, 4.78, 12.05], [1.39, 4.86, 12.14], [5.62, 6.42, 12.41], [2.87, 1.15, 12.44], [2.83, 2.78, 13.06], [0.0, 2.75, 13.2], [1.48, 3.85, 13.75], [4.2, 3.85, 13.75], [2.84, 0.0, 13.75], [0.0, 4.95, 14.31], [2.84, 4.91, 14.46], [2.84, 6.55, 15.07], [0.0, 1.28, 15.09], [1.42, 2.87, 15.42], [4.26, 2.87, 15.42], [4.26, 6.72, 16.13], [1.42, 6.72, 16.13], [0.0, 5.13, 16.47], [2.84, 2.7, 16.49], [2.84, 1.06, 17.1], [0.0, 1.1, 17.25], [4.2, 0.0, 17.8], [1.48, 0.0, 17.8], [2.84, 3.85, 17.8], [0.0, 6.59, 18.36], [2.84, 6.64, 18.51], [2.84, 4.99, 19.12], [0.0, 2.56, 19.14], [1.42, 0.97, 19.47], [4.26, 0.97, 19.47], [4.26, 4.82, 20.18], [1.42, 4.82, 20.18], [0.0, 6.41, 20.52], [2.84, 1.14, 20.54], [2.84, 2.79, 21.15], [0.0, 2.75, 21.3], [1.48, 3.85, 21.85], [4.2, 3.85, 21.85], [2.84, 0.0, 21.85], [0.02, 4.94, 22.45], [2.84, 4.91, 22.54], [2.89, 6.54, 23.17], [5.6, 1.29, 23.21], [1.38, 2.84, 23.48], [4.22, 2.9, 23.56], [4.3, 6.77, 24.24], [1.48, 6.76, 24.26], [0.14, 5.02, 24.62], [2.76, 2.82, 24.59], [2.79, 1.26, 25.43], [5.63, 1.16, 25.36], [4.16, 0.07, 25.81], [1.39, 0.05, 25.79], [2.38, 4.25, 25.51], [0.1, 6.9, 26.68], [2.92, 6.86, 26.68], [2.84, 5.07, 27.0], [4.45, 4.52, 27.4], [1.68, 4.83, 28.27], [5.6, 5.79, 28.5], [5.57, 9.65, 7.12], [1.67, 10.55, 7.37], [4.44, 10.87, 8.3], [2.82, 10.31, 8.65], [2.89, 8.52, 8.94], [0.07, 8.43, 8.88], [4.26, 7.64, 9.82], [1.49, 7.62, 9.81], [2.35, 11.14, 10.12], [0.03, 14.23, 10.27], [2.86, 14.13, 10.18], [2.77, 12.57, 11.02], [0.13, 10.38, 11.01], [1.45, 8.62, 11.36], [4.27, 8.63, 11.35], [4.23, 12.48, 12.05], [1.39, 12.55, 12.14], [5.62, 14.11, 12.41], [2.87, 8.85, 12.44], [2.83, 10.48, 13.06], [0.0, 10.44, 13.2], [1.48, 11.54, 13.75], [4.2, 11.54, 13.75], [2.84, 7.7, 13.75], [0.0, 12.64, 14.31], [2.84, 12.6, 14.46], [2.84, 14.25, 15.07], [0.0, 8.98, 15.09], [1.42, 10.57, 15.42], [4.26, 10.57, 15.42], [4.26, 14.42, 16.13], [1.42, 14.42, 16.13], [0.0, 12.83, 16.47], [2.84, 10.4, 16.49], [2.84, 8.75, 17.1], [0.0, 8.8, 17.25], [4.2, 7.7, 17.8], [1.48, 7.7, 17.8], [2.84, 11.54, 17.8], [0.0, 14.29, 18.36], [2.84, 14.33, 18.51], [2.84, 12.69, 19.12], [0.0, 10.26, 19.14], [1.42, 8.67, 19.47], [4.26, 8.67, 19.47], [4.26, 12.52, 20.18], [1.42, 12.52, 20.18], [0.0, 14.11, 20.52], [2.84, 8.84, 20.54], [2.84, 10.49, 21.15], [0.0, 10.44, 21.3], [1.48, 11.54, 21.85], [4.2, 11.54, 21.85], [2.84, 7.7, 21.85], [5.66, 12.64, 22.45], [2.84, 12.61, 22.55], [2.79, 14.24, 23.17], [0.08, 8.98, 23.21], [1.47, 10.6, 23.56], [4.3, 10.53, 23.47], [4.2, 14.46, 24.26], [1.38, 14.46, 24.24], [5.54, 12.72, 24.62], [2.93, 10.51, 24.59], [2.9, 8.95, 25.43], [0.06, 8.86, 25.36], [4.3, 7.74, 25.78], [1.53, 7.76, 25.81], [3.32, 11.94, 25.51], [5.59, 14.6, 26.68], [2.77, 14.56, 26.68], [2.86, 12.77, 26.99], [4.02, 12.54, 28.28], [1.25, 12.21, 27.38], [0.11, 13.48, 28.5], [3.51, 6.22, 53.39], [4.47, 4.68, 51.83], [3.51, 6.22, 50.28], [4.47, 4.69, 47.22], [3.51, 6.23, 45.66], [4.47, 4.69, 44.11], [3.51, 6.22, 40.99], [4.47, 4.68, 39.43], [3.51, 6.22, 37.87], [4.51, 4.68, 34.76], [3.54, 6.22, 33.21], [4.5, 4.67, 31.66], [3.51, 9.3, 53.39], [4.47, 7.76, 51.83], [3.51, 9.3, 50.28], [4.47, 7.77, 47.22], [3.51, 9.31, 45.66], [4.47, 7.77, 44.11], [3.51, 9.3, 40.99], [4.47, 7.76, 39.43], [3.51, 9.3, 37.87], [4.51, 7.76, 34.76], [3.54, 9.3, 33.21], [4.5, 7.77, 31.66], [0.67, 7.76, 53.39], [1.63, 6.22, 51.83], [0.67, 7.76, 50.28], [1.63, 6.23, 47.22], [0.67, 7.77, 45.66], [1.63, 6.23, 44.11], [0.67, 7.76, 40.99], [1.63, 6.22, 39.43], [0.67, 7.76, 37.87], [1.67, 6.22, 34.76], [0.7, 7.76, 33.21], [1.67, 6.22, 31.66], [3.51, 12.38, 53.39], [4.47, 10.84, 51.83], [3.51, 12.38, 50.28], [4.47, 10.84, 47.22], [3.51, 12.38, 45.66], [4.47, 10.85, 44.11], [3.51, 12.38, 40.99], [4.47, 10.84, 39.43], [3.51, 12.38, 37.87], [4.5, 10.84, 34.77], [3.54, 12.37, 33.22], [4.5, 10.84, 31.66], [0.67, 10.84, 53.39], [1.63, 9.3, 51.83], [0.67, 10.84, 50.28], [1.63, 9.3, 47.22], [0.67, 10.84, 45.66], [1.63, 9.31, 44.11], [0.67, 10.84, 40.99], [1.63, 9.3, 39.43], [0.67, 10.84, 37.87], [1.66, 9.3, 34.77], [0.7, 10.84, 33.21], [1.66, 9.3, 31.65], [3.51, 0.07, 53.39], [4.47, 13.92, 51.83], [3.51, 0.07, 50.28], [4.47, 13.92, 47.22], [3.51, 0.07, 45.66], [4.47, 13.92, 44.11], [3.51, 0.07, 40.99], [4.47, 13.92, 39.43], [3.51, 0.07, 37.87], [4.5, 13.92, 34.77], [3.54, 0.07, 33.22], [4.49, 13.92, 31.68], [0.67, 13.92, 53.39], [1.63, 12.38, 51.83], [0.67, 13.92, 50.28], [1.63, 12.38, 47.22], [0.67, 13.92, 45.66], [1.63, 12.38, 44.11], [0.67, 13.92, 40.99], [1.63, 12.38, 39.43], [0.67, 13.92, 37.87], [1.66, 12.38, 34.77], [0.7, 13.92, 33.22], [1.66, 12.38, 31.66], [3.51, 3.15, 53.39], [4.47, 1.61, 51.83], [3.51, 3.15, 50.28], [4.47, 1.61, 47.22], [3.51, 3.15, 45.66], [4.47, 1.61, 44.11], [3.51, 3.14, 40.99], [4.47, 1.61, 39.43], [3.51, 3.14, 37.87], [4.5, 1.61, 34.77], [3.54, 3.14, 33.21], [4.5, 1.6, 31.66], [0.67, 1.61, 53.39], [1.63, 0.07, 51.83], [0.67, 1.61, 50.28], [1.63, 0.07, 47.22], [0.67, 1.61, 45.66], [1.63, 0.07, 44.11], [0.67, 1.61, 40.99], [1.63, 0.07, 39.43], [0.67, 1.61, 37.87], [1.66, 0.07, 34.77], [0.7, 1.61, 33.21], [1.66, 0.07, 31.66], [0.67, 4.68, 53.39], [1.63, 3.15, 51.83], [0.67, 4.69, 50.28], [1.63, 3.15, 47.22], [0.67, 4.69, 45.66], [1.63, 3.15, 44.11], [0.67, 4.68, 40.99], [1.63, 3.14, 39.43], [0.67, 4.68, 37.87], [1.66, 3.15, 34.77], [0.71, 4.68, 33.21], [1.66, 3.14, 31.65]], "largest_force_eV_per_A": 0.045}, "run_times": ["structure search with the learned potential PET-MAD and D3 (270 atoms): 520 s on 16 vCPUs (Intel Xeon).", "r²SCAN+rVV10 potentials and edges of a bulk crystal in our DFT code, 2 runs (6 to 30 atoms): 5 to 7 s each on 16 vCPUs (AMD EPYC, Intel Xeon).", "HSE06 band edges of a bulk crystal in our DFT code (30 atoms): 16 s on 60 vCPUs (AMD EPYC).", "HSE06 band edges of a bulk crystal in our DFT code (6 atoms): 6 s on 16 vCPUs (AMD EPYC).", "r²SCAN+rVV10 relaxation of a slab in our DFT code, 3 runs (120 to 270 atoms): 46 to 1,916 s each on 16 vCPUs (AMD EPYC).", "r²SCAN+rVV10 single point of a slab in our DFT code, 3 runs (120 to 270 atoms): 60 to 557 s each on 16 vCPUs (AMD EPYC, Intel Xeon)."]}